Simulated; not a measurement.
{"material": "P-4m2 InGaP₂(001) [zincblende (100)] on P4₂/nmc ZrO₂(001)", "family": "junctions of semiconductors and insulators", "design": {"substrate": "ZrO2 P4_2/nmc", "film": "InGaP2", "fit": 1}, "method": "One abrupt interface between two stoichiometric slabs in vacuum, at 0 K, with the film strained to the substrate. Indices are on the axes of each space group's standard setting. Each crystal was relaxed beforehand in r²SCAN+rVV10 in VASP. The learned potential PET-MAD ranked its faces and endings, and with D3 chose the arrangement, and but for magnetic metals and some other magnets set the film's thinning and inner displacements and each slab's far face, which DFT holds as they are. r²SCAN+rVV10 in our DFT code (PAW, 480 eV, dipole correction) relaxed up to 6 Å on each side of the interface, and the same atoms of each slab alone, for up to three pairs of endings. The values are those of the pair with the highest work of separation less the cost of its two cuts, which is the potential's less what the bare slabs gain in DFT. Band edges are those of the unstrained bulk crystals in HSE06, plus any spin–orbit shift from r²SCAN in VASP, lined up by the atoms' potentials in each slab's middle, and followed to the interface along any field there.", "check_against_measurements": {"summary": "The valence offsets were compared with published measurements on 103 pairs, whatever face was measured, and the conduction offsets on 40, many of them derived from measured gaps. They were 0.91 and 0.93 eV off (root mean square). Half of the valence offsets were within 0.38 eV, but 19 missed by over 1 eV, and the worst by 3.9 eV. Sorted afterwards, those with a face that is said to be made neutral by a partly filled plane, or with a warning of a field, did no better than predicting no change, and those with a gap of over 6 eV were about 1.2 eV off. The work and the dipole are unchecked. About a fifth of the library was added after this comparison: most of its magnets, ordered alloys and semimetals, every crystal of over 24 atoms, and those with Pr, Nd or a noble gas.", "properties": {"valence offset": {"bar": "missed, with a mean error in a change of 0.92 eV, against a bar of 0.35 and 1.76 for predicting no change", "least_change_taken_as_resolved": "0.95 eV"}, "conduction offset": {"bar": "missed, with a mean error in a change of 0.70 eV, against a bar of 0.35 and 1.42 for predicting no change", "least_change_taken_as_resolved": "0.95 eV"}}}, "warnings": ["Under this face, InGaP₂'s ordered cell has planes with unlike shares of In and Ga, where a random alloy's are alike. So its bare levels and the values belong to this ordering and ending, and needn't be the alloy's.", "InGaP₂ is a small ordered cell, which stands for a crystal whose mixed atoms are usually disordered. Its gap and band edges may differ from a random one's by a few tenths of an eV.", "Nothing tests how far the two crystals would react in time, or whether this interface could be grown. Other faces, endings or oxygen contents can give very different values."], "caution": "Some of these results are doubtful; see the notes after them.", "substrate": {"formula": "ZrO2", "space_group": "P4_2/nmc", "lattice_lengths_A": [3.596, 3.596, 5.201], "face": "(001)", "cells_in_the_ending": 1, "outer_planes_before_relaxing": "O, Zr at 1.0 Å, O at 2.1 Å, O at 2.6 Å", "on_the_relaxed_bare_face": "each element's outermost atom lies at a depth of 0.0 Å for O and 0.9 Å for Zr", "hse06_gap_eV": 5.69, "r2scan_rvv10_gap_without_spin_orbit_coupling_eV": 4.58, "spin_orbit_coupling_included": true, "bare_ionisation_energy_eV": 8.9, "bare_electron_affinity_eV": 3.2}, "film": {"formula": "InGaP2", "space_group": "P-4m2", "lattice_lengths_A": [3.985, 3.985, 5.709], "face": "(001)", "cells_in_the_ending": 2, "outer_planes_before_relaxing": "Ga, P₂ at 1.3 Å, In₂ at 2.9 Å", "on_the_relaxed_bare_face": "each element's outermost atom lies at a depth of 0.0 Å for Ga, 0.1 Å for P and 1.7 Å for In", "note": "The lattice lengths are the unstrained crystal's, and the bare levels the strained film's.", "hse06_gap_eV": 1.78, "r2scan_rvv10_gap_without_spin_orbit_coupling_eV": 1.39, "spin_orbit_coupling_included": true, "bare_ionisation_energy_eV": 5.37, "bare_electron_affinity_eV": 3.59}, "fit": "4 cells of InGaP₂(001) on 5 of ZrO₂(001), with [100] along [120], in 64.7 Å² and 169 atoms; the film is strained by +0.9% and +0.9% in the plane and −0.9% along its normal", "values": {"valence_offset_eV": 4.05, "conduction_offset_eV": 0.14, "work_of_separation_J_per_m2": 0.6, "shortest_distance_across_A": 1.93, "interface_dipole_eV": 0.53, "alignment": "between types I and II, as the two conduction edges are nearly level"}, "standard_errors": {}, "definitions": {"valence_offset_eV": "The film's valence edge less the substrate's.", "conduction_offset_eV": "The film's conduction edge less the substrate's.", "work_of_separation_J_per_m2": "The energy to part the interface into two relaxed slabs, with the film still strained.", "shortest_distance_across_A": "The shortest distance between an atom of the substrate and one of the film.", "interface_dipole_eV": "How far joining raises the film's levels against the substrate's, from where a common vacuum level puts them."}, "search": ["the learned potential PET-MAD, with D3's dispersion, relaxed 32 placings of 2 pairs of endings, and has a work of separation of 0.69 J/m² for this one", "ZrO₂ ends, before relaxing and in one cell of its face, in O, Zr at 1.0 Å, O at 2.1 Å, O at 2.6 Å", "InGaP₂(001) is made neutral by a partly filled outer plane, and ends, before relaxing and in 2 cells of its face, in Ga, P₂ at 1.3 Å, In₂ at 2.9 Å", "InGaP₂'s indices are on its ordered cell's axes, and its (001) is the (100) face of its parent zincblende"], "other_endings": ["in the same DFT with InGaP₂ ending in In, P₂ at 1.5 Å, Ga₂ at 2.9 Å, which ranks 0.22 J/m² behind: valence offset +3.98 eV, conduction offset +0.07 eV, dipole +0.03 eV and work of separation 0.47 J/m², with a bare ionisation energy of 4.95 eV for InGaP₂ and In–O nearest across (its joined cell's furthest atom, of In, moved 1.00 Å)"], "bonding": "shortest distance across 1.93 Å (Ga–O, the film's atom first); contacts within 1.17 times their covalent radii and 0.7 Å of both atoms' shortest: Ga–O 4.6 per nm² at 1.93–2.06 Å, P–Zr 3.1 per nm² at 2.88–2.96 Å", "structure": {"cell_A": [[3.596, 7.192, 0.0], [-7.192, 3.596, 0.0], [0.0, 0.0, 53.76]], "symbols": "O Zr O O Zr O O Zr O O Zr O O Zr O O Zr O O Zr O O Zr O O Zr O O Zr O O Zr O O Zr O O Zr O O Zr O O Zr O O Zr O O Zr O O Zr O O Zr O O Zr O O Zr O O Zr O O Zr O O Zr O O Zr O O Zr O O Zr O O Zr O O Zr O O Zr O O Zr O O Zr O O Zr O O Zr O O Zr O Ga P P In In P P Ga Ga P P In In P P Ga Ga P P In In P P Ga Ga P P In In P P Ga Ga P P In In P P Ga Ga P P In In P P Ga Ga P P In In P P Ga Ga P P In In P P Ga", "substrate_atoms": 105, "positions_from_the_learned_potential_A": [[-1.82, 3.6, 6.86], [-1.81, 5.4, 7.81], [-3.61, 5.4, 8.74], [-1.81, 3.6, 9.47], [-3.61, 3.6, 10.45], [-3.6, 5.4, 11.45], [-1.8, 3.6, 12.06], [-1.8, 5.39, 13.06], [-3.6, 5.39, 14.11], [-1.8, 3.6, 14.62], [-3.6, 3.6, 15.67], [-3.6, 5.39, 16.71], [-1.8, 3.6, 17.22], [-1.8, 5.39, 18.27], [-3.58, 5.41, 19.31], [-1.8, 3.64, 19.96], [-3.6, 3.61, 20.89], [-3.93, 5.38, 21.83], [-2.16, 3.68, 22.84], [-1.67, 5.42, 23.72], [-3.8, 5.76, 24.49], [-1.82, 7.2, 6.86], [-1.81, 9.0, 7.81], [-3.61, 9.0, 8.74], [-1.81, 7.2, 9.47], [-3.61, 7.19, 10.45], [-3.6, 8.99, 11.45], [-1.8, 7.19, 12.06], [-1.8, 8.99, 13.06], [-3.6, 8.99, 14.11], [-1.8, 7.19, 14.62], [-3.6, 7.19, 15.67], [-3.6, 8.99, 16.71], [-1.8, 7.19, 17.22], [-1.8, 8.99, 18.27], [-3.6, 9.04, 19.3], [-1.81, 7.22, 19.87], [-3.6, 7.14, 20.86], [-3.68, 8.98, 21.88], [-1.96, 7.06, 22.51], [-1.91, 8.89, 23.38], [-3.58, 8.65, 24.51], [-5.41, 3.6, 6.86], [-5.41, 5.4, 7.81], [-0.02, 1.81, 8.74], [-5.41, 3.6, 9.47], [3.58, 7.19, 10.45], [-0.01, 1.8, 11.45], [-5.4, 3.6, 12.06], [-5.39, 5.39, 13.06], [0.0, 1.8, 14.11], [-5.39, 3.6, 14.62], [0.0, 0.0, 15.67], [0.0, 1.8, 16.71], [-5.39, 3.6, 17.22], [-5.39, 5.39, 18.27], [-0.0, 1.82, 19.31], [-5.41, 3.63, 19.91], [-0.01, 0.04, 20.89], [-0.12, 1.85, 21.88], [-5.57, 3.58, 22.64], [-5.51, 5.42, 23.43], [-0.17, 1.81, 24.42], [1.78, 3.6, 6.86], [1.78, 5.4, 7.81], [-0.02, 5.4, 8.74], [1.78, 3.6, 9.47], [-0.02, 3.6, 10.45], [-0.01, 5.4, 11.45], [1.8, 3.6, 12.06], [1.8, 5.39, 13.06], [0.0, 5.39, 14.11], [-5.39, 7.19, 14.62], [0.0, 3.6, 15.67], [0.0, 5.39, 16.71], [-5.39, 7.19, 17.22], [1.8, 5.39, 18.27], [0.0, 5.43, 19.32], [1.8, 3.62, 19.82], [0.06, 3.6, 20.84], [-0.15, 5.37, 21.9], [1.69, 3.61, 22.46], [1.82, 5.35, 23.47], [0.14, 5.06, 24.4], [1.78, 7.2, 6.86], [-1.81, 1.8, 7.81], [-3.61, 1.81, 8.74], [1.78, 7.2, 9.47], [-0.02, 7.19, 10.45], [-0.01, 8.99, 11.45], [1.8, 7.19, 12.06], [-1.8, 1.8, 13.06], [-3.6, 1.8, 14.11], [1.8, 7.19, 14.62], [0.0, 7.19, 15.67], [-3.6, 1.8, 16.71], [1.8, 7.19, 17.22], [-1.8, 1.8, 18.27], [-3.6, 1.85, 19.31], [1.78, 7.22, 19.92], [-0.03, 7.15, 20.88], [-0.1, 8.98, 21.89], [1.7, 7.19, 22.66], [-2.13, 1.81, 23.6], [-0.3, 8.51, 24.41], [0.74, 5.15, 46.9], [-2.04, 8.59, 46.82], [1.72, 7.11, 46.82], [-5.55, 6.06, 45.2], [-3.75, 9.66, 45.2], [-4.65, 7.86, 43.65], [-6.45, 4.26, 43.65], [0.74, 5.16, 42.37], [-1.06, 1.56, 42.37], [-1.96, 8.75, 41.07], [1.64, 6.95, 41.07], [-5.55, 6.06, 39.54], [-3.75, 9.65, 39.54], [-4.65, 7.85, 38.01], [-6.45, 4.26, 38.01], [0.74, 5.16, 36.71], [-1.06, 1.56, 36.71], [-1.96, 8.75, 35.42], [1.64, 6.95, 35.42], [-5.55, 6.06, 33.88], [-3.75, 9.65, 33.88], [-4.65, 7.85, 32.35], [-6.45, 4.26, 32.35], [0.74, 5.16, 31.05], [-1.06, 1.56, 31.05], [-1.91, 8.73, 29.75], [1.57, 7.01, 29.73], [-5.53, 5.97, 28.44], [-3.8, 9.57, 28.3], [1.87, 4.4, 26.98], [-5.87, 3.91, 26.89], [-0.42, 1.56, 26.29], [-4.65, 3.36, 46.9], [-0.24, 3.2, 46.82], [-3.68, 5.31, 46.82], [-0.16, 7.86, 45.2], [-1.96, 4.26, 45.2], [-2.85, 2.46, 43.65], [-1.06, 6.06, 43.65], [-4.65, 3.36, 42.37], [-2.85, 6.95, 42.37], [-0.16, 3.36, 41.07], [-3.75, 5.16, 41.07], [-0.16, 7.85, 39.54], [-1.96, 4.26, 39.54], [-2.85, 2.46, 38.01], [-1.06, 6.06, 38.01], [-4.65, 3.36, 36.71], [-2.85, 6.95, 36.71], [-0.16, 3.36, 35.42], [-3.75, 5.16, 35.42], [-0.16, 7.85, 33.88], [-1.96, 4.26, 33.88], [-2.85, 2.46, 32.35], [-1.06, 6.06, 32.35], [-4.65, 3.36, 31.05], [-2.85, 6.95, 31.05], [-0.21, 3.38, 29.8], [-3.65, 5.11, 29.82], [-0.15, 7.95, 27.99], [-1.87, 4.4, 28.1], [-2.46, 2.49, 26.52], [-1.48, 6.35, 26.47], [-3.57, 7.13, 25.89]], "relaxed_positions_A": [[-1.82, 3.6, 6.86], [-1.81, 5.4, 7.81], [-3.61, 5.4, 8.74], [-1.81, 3.6, 9.47], [-3.61, 3.6, 10.45], [-3.6, 5.4, 11.45], [-1.8, 3.6, 12.06], [-1.8, 5.39, 13.06], [-3.6, 5.39, 14.11], [-1.8, 3.6, 14.62], [-3.6, 3.6, 15.67], [-3.6, 5.39, 16.71], [-1.8, 3.6, 17.22], [-1.8, 5.39, 18.27], [-3.59, 5.38, 19.28], [-1.8, 3.61, 19.93], [-3.6, 3.61, 20.89], [-3.89, 5.37, 21.82], [-2.1, 3.68, 22.78], [-1.69, 5.43, 23.73], [-3.75, 5.74, 24.48], [-1.82, 7.2, 6.86], [-1.81, 9.0, 7.81], [-3.61, 9.0, 8.74], [-1.81, 7.2, 9.47], [-3.61, 7.19, 10.45], [-3.6, 8.99, 11.45], [-1.8, 7.19, 12.06], [-1.8, 8.99, 13.06], [-3.6, 8.99, 14.11], [-1.8, 7.19, 14.62], [-3.6, 7.19, 15.67], [-3.6, 8.99, 16.71], [-1.8, 7.19, 17.22], [-1.8, 8.99, 18.27], [-3.6, 9.0, 19.28], [-1.81, 7.19, 19.85], [-3.61, 7.15, 20.88], [-3.63, 8.97, 21.86], [-1.91, 7.06, 22.48], [-1.87, 8.9, 23.39], [-3.53, 8.62, 24.49], [-5.41, 3.6, 6.86], [-5.41, 5.4, 7.81], [-0.02, 1.81, 8.74], [-5.41, 3.6, 9.47], [3.58, 7.19, 10.45], [-0.01, 1.8, 11.45], [-5.4, 3.6, 12.06], [-5.39, 5.39, 13.06], [0.0, 1.8, 14.11], [-5.39, 3.6, 14.62], [0.0, 0.0, 15.67], [0.0, 1.8, 16.71], [-5.39, 3.6, 17.22], [-5.39, 5.39, 18.27], [-0.0, 1.79, 19.28], [-5.41, 3.6, 19.89], [-0.02, 0.03, 20.91], [-0.07, 1.85, 21.86], [-5.52, 3.59, 22.63], [-5.48, 5.41, 23.47], [-0.14, 1.93, 24.4], [1.78, 3.6, 6.86], [1.78, 5.4, 7.81], [-0.02, 5.4, 8.74], [1.78, 3.6, 9.47], [-0.02, 3.6, 10.45], [-0.01, 5.4, 11.45], [1.8, 3.6, 12.06], [1.8, 5.39, 13.06], [0.0, 5.39, 14.11], [-5.39, 7.19, 14.62], [0.0, 3.6, 15.67], [0.0, 5.39, 16.71], [-5.39, 7.19, 17.22], [1.8, 5.39, 18.27], [-0.0, 5.41, 19.29], [1.8, 3.6, 19.82], [0.06, 3.61, 20.86], [-0.06, 5.38, 21.86], [1.74, 3.61, 22.48], [1.84, 5.34, 23.51], [0.14, 5.08, 24.37], [1.78, 7.2, 6.86], [-1.81, 1.8, 7.81], [-3.61, 1.81, 8.74], [1.78, 7.2, 9.47], [-0.02, 7.19, 10.45], [-0.01, 8.99, 11.45], [1.8, 7.19, 12.06], [-1.8, 1.8, 13.06], [-3.6, 1.8, 14.11], [1.8, 7.19, 14.62], [0.0, 7.19, 15.67], [-3.6, 1.8, 16.71], [1.8, 7.19, 17.22], [-1.8, 1.8, 18.27], [-3.6, 1.82, 19.28], [1.78, 7.2, 19.9], [-0.03, 7.15, 20.87], [-0.06, 8.97, 21.86], [1.81, 7.19, 22.67], [-2.08, 1.82, 23.59], [-0.25, 8.46, 24.36], [0.75, 5.16, 46.86], [-2.03, 8.6, 46.78], [1.72, 7.12, 46.78], [-5.54, 6.07, 45.16], [-3.75, 9.66, 45.16], [-4.64, 7.86, 43.61], [-6.45, 4.27, 43.61], [0.75, 5.16, 42.33], [-1.05, 1.57, 42.33], [-1.95, 8.76, 41.04], [1.65, 6.96, 41.04], [-5.54, 6.06, 39.5], [-3.75, 9.66, 39.5], [-4.64, 7.86, 37.97], [-6.44, 4.27, 37.97], [0.75, 5.16, 36.67], [-1.05, 1.57, 36.67], [-1.95, 8.76, 35.38], [1.65, 6.96, 35.38], [-5.54, 6.06, 33.84], [-3.75, 9.66, 33.84], [-4.64, 7.86, 32.31], [-6.44, 4.27, 32.31], [0.75, 5.16, 31.02], [-1.05, 1.57, 31.02], [-1.91, 8.73, 29.69], [1.6, 7.01, 29.67], [-5.51, 5.97, 28.37], [-3.79, 9.57, 28.22], [1.83, 4.42, 26.87], [-5.86, 3.9, 26.75], [-0.4, 1.61, 26.28], [-4.64, 3.36, 46.86], [-0.23, 3.21, 46.78], [-3.67, 5.32, 46.78], [-0.15, 7.86, 45.16], [-1.95, 4.27, 45.16], [-2.84, 2.47, 43.61], [-1.05, 6.07, 43.61], [-4.64, 3.37, 42.33], [-2.85, 6.96, 42.33], [-0.15, 3.37, 41.04], [-3.75, 5.16, 41.04], [-0.15, 7.86, 39.5], [-1.95, 4.27, 39.5], [-2.85, 2.47, 37.97], [-1.05, 6.06, 37.97], [-4.64, 3.37, 36.67], [-2.85, 6.96, 36.67], [-0.15, 3.37, 35.38], [-3.75, 5.16, 35.38], [-0.15, 7.86, 33.84], [-1.95, 4.27, 33.84], [-2.85, 2.47, 32.31], [-1.05, 6.06, 32.31], [-4.64, 3.37, 31.02], [-2.85, 6.96, 31.02], [-0.19, 3.37, 29.74], [-3.64, 5.12, 29.76], [-0.12, 7.98, 27.97], [-1.84, 4.42, 28.07], [-2.46, 2.52, 26.44], [-1.45, 6.36, 26.44], [-3.55, 7.13, 25.9]], "largest_force_eV_per_A": 0.024}, "notes_on_the_results": {"warnings": ["InGaP₂'s bare levels, and so the dipole, are those of its partly filled plane, and may be far from a real surface's. So may the line-up, where the crystals hardly bond."]}, "run_times": ["structure search with the learned potential PET-MAD and D3 (169 atoms): 468 s on 16 vCPUs (AMD EPYC).", "r²SCAN+rVV10 potentials and edges of a bulk crystal in our DFT code, 2 runs (4 to 6 atoms): 4 to 5 s each on 16 vCPUs (AMD EPYC).", "HSE06 band edges of a bulk crystal in our DFT code, 2 runs (4 to 6 atoms): 6 to 8 s each on 16 vCPUs (AMD EPYC).", "r²SCAN+rVV10 relaxation of a slab in our DFT code, 5 runs (64 to 169 atoms): 48 to 451 s each on 16 vCPUs (AMD EPYC, Intel Xeon).", "r²SCAN+rVV10 single point of a slab in our DFT code, 5 runs (64 to 169 atoms): 44 to 243 s each on 16 vCPUs (AMD EPYC, Intel Xeon)."]}